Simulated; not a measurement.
{"material": "P-3m1 CaMg₂Bi₂(0001) on Pm-3m BaSnO₃(110)", "family": "junctions of semiconductors and insulators", "design": {"substrate": "BaSnO3", "film": "CaMg2Bi2", "fit": 1}, "method": "One abrupt interface between two stoichiometric slabs in vacuum, at 0 K, with the film strained to the substrate. Indices are on the axes of each space group's standard setting. Each crystal was relaxed beforehand in r²SCAN+rVV10 in VASP. The learned potential PET-MAD ranked its faces and endings, and with D3 chose the arrangement, and but for magnetic metals and some other magnets set the film's thinning and inner displacements and each slab's far face, which DFT holds as they are. r²SCAN+rVV10 in our DFT code (PAW, 480 eV, dipole correction) relaxed up to 6 Å on each side of the interface, and the same atoms of each slab alone, for up to three pairs of endings. The values are those of the pair with the highest work of separation less the cost of its two cuts, which is the potential's less what the bare slabs gain in DFT. Band edges are those of the unstrained bulk crystals in HSE06, plus any spin–orbit shift, lined up by the atoms' potentials in each slab's middle, and followed to the interface along any field there. The spin–orbit shifts of CaMg₂Bi₂ are HSE06's own, on that build. They're how far the whole zone's edges move, against the mean potential, when the coupling is turned on. The spin–orbit shifts of BaSnO₃ are from r²SCAN in VASP.", "check_against_measurements": {"summary": "The valence offsets were compared with published measurements on 103 pairs, whatever face was measured, and the conduction offsets on 40, many of them derived from measured gaps. They were 0.91 and 0.93 eV off (root mean square). Half of the valence offsets were within 0.38 eV, but 19 missed by over 1 eV, and the worst by 3.9 eV. Sorted afterwards, those with a face that is said to be made neutral by a partly filled plane, or with a warning of a field, did no better than predicting no change, and those with a gap of over 6 eV were about 1.2 eV off. The work and the dipole are unchecked. About a fifth of the library was added after this comparison: most of its magnets, ordered alloys and semimetals, every crystal of over 24 atoms, and those with Pr, Nd or a noble gas.", "properties": {"valence offset": {"bar": "missed, with a mean error in a change of 0.92 eV, against a bar of 0.35 and 1.76 for predicting no change", "least_change_taken_as_resolved": "0.95 eV"}, "conduction offset": {"bar": "missed, with a mean error in a change of 0.70 eV, against a bar of 0.35 and 1.42 for predicting no change", "least_change_taken_as_resolved": "0.95 eV"}}}, "warnings": ["Nothing tests how far the two crystals would react in time, or whether this interface could be grown. Other faces, endings or oxygen contents can give very different values."], "caution": "Some of these results are doubtful; see the notes after them.", "substrate": {"formula": "BaSnO3", "space_group": "Pm-3m", "lattice_lengths_A": [4.123, 4.123, 4.123], "face": "(110)", "cells_in_the_ending": 1, "outer_planes_before_relaxing": "O, BaSnO at 1.5 Å, O₂ at 2.9 Å (the cut goes through a plane of O₂, and leaves it partly filled, with O)", "on_the_relaxed_bare_face": "each element's outermost atom lies at a depth of 0.0 Å for O, 1.0 Å for Ba and 1.2 Å for Sn", "hse06_gap_eV": 2.58, "r2scan_rvv10_gap_without_spin_orbit_coupling_eV": 1.63, "spin_orbit_coupling_included": true, "bare_ionisation_energy_eV": 7.59, "bare_electron_affinity_eV": 5.0}, "film": {"formula": "CaMg2Bi2", "space_group": "P-3m1", "lattice_lengths_A": [4.734, 4.734, 7.651], "face": "(0001)", "cells_in_the_ending": 1, "outer_planes_before_relaxing": "Mg, Bi at 1.0 Å, Ca at 2.8 Å", "on_the_relaxed_bare_face": "each element's outermost atom lies at a depth of 0.0 Å for Mg, 0.6 Å for Bi and 2.6 Å for Ca", "note": "The lattice lengths are the unstrained crystal's, and the bare levels the strained film's.", "hse06_gap_eV": 0.5, "r2scan_rvv10_gap_without_spin_orbit_coupling_eV": 1.05, "spin_orbit_coupling_included": true, "bare_ionisation_energy_eV": 3.15, "bare_electron_affinity_eV": 2.64}, "fit": "5 cells of CaMg₂Bi₂(0001) on 4 of BaSnO₃(110), with [1-100] along [001], in 96.2 Å² and 215 atoms; the film is strained by +0.6% and −1.5% in the plane and +0.3% along its normal", "values": {"valence_offset_eV": null, "conduction_offset_eV": null, "work_of_separation_J_per_m2": 1.31, "shortest_distance_across_A": 1.9, "interface_dipole_eV": null, "alignment": null}, "standard_errors": {"valence_offset_eV": null, "conduction_offset_eV": null, "interface_dipole_eV": null}, "definitions": {"valence_offset_eV": "The film's valence edge less the substrate's.", "conduction_offset_eV": "The film's conduction edge less the substrate's.", "work_of_separation_J_per_m2": "The energy to part the interface into two relaxed slabs, with the film still strained.", "shortest_distance_across_A": "The shortest distance between an atom of the substrate and one of the film.", "interface_dipole_eV": "How far joining raises the film's levels against the substrate's, from where a common vacuum level puts them.", "standard_errors": "Rough allowances for tied endings, a field in a slab, charge in r²SCAN's bands or a semimetal's gap on the k-mesh. They aren't statistical, and leave out the method's own error."}, "search": ["the learned potential PET-MAD, with D3's dispersion, relaxed 32 placings, and has a work of separation of 1.49 J/m² for this one", "BaSnO₃ ends, before relaxing and in one cell of its face, in O, BaSnO at 1.5 Å, O₂ at 2.9 Å (the cut goes through a plane of O₂, and leaves it partly filled, with O)", "CaMg₂Bi₂ ends, before relaxing and in one cell of its face, in Mg, Bi at 1.0 Å, Ca at 2.8 Å"], "other_endings": [], "bonding": "shortest distance across 1.90 Å (Mg–O, the film's atom first); contacts within 1.17 times their covalent radii and 0.7 Å of both atoms' shortest: Mg–O 4.2 per nm² at 1.90–1.93 Å, Mg–Sn 1.0 per nm² at 3.09 Å, Bi–Ba 2.1 per nm² at 4.10–4.15 Å", "structure": {"cell_A": [[-8.247, 0.0, 0.0], [-4.123, -11.662, 0.0], [0.0, 0.0, 56.0]], "symbols": "O Ba Sn O O O Ba Sn O O O Ba Sn O O O Ba Sn O O O Ba Sn O O O Ba Sn O O O Ba Sn O O O Ba Sn O O O Ba Sn O O O Ba Sn O O O Ba Sn O O O Ba Sn O O O Ba Sn O O O Ba Sn O O O Ba Sn O O O Ba Sn O O O Ba Sn O O O Ba Sn O O O Ba Sn O O O Ba Sn O O O Ba Sn O O O Ba Sn O O O Ba Sn O O O Ba Sn O O O Ba Sn O O O Ba Sn O O O Ba Sn O O O Ba Sn O O Mg Bi Ca Bi Mg Mg Bi Ca Bi Mg Mg Bi Ca Bi Mg Mg Bi Ca Bi Mg Mg Bi Ca Bi Mg Mg Bi Ca Bi Mg Mg Bi Ca Bi Mg Mg Bi Ca Bi Mg Mg Bi Ca Bi Mg Mg Bi Ca Bi Mg Mg Bi Ca Bi Mg Mg Bi Ca Bi Mg Mg Bi Ca Bi Mg Mg Bi Ca Bi Mg Mg Bi Ca Bi Mg", "substrate_atoms": 140, "positions_from_the_learned_potential_A": [[-6.18, -1.36, 6.67], [-8.25, -5.98, 7.68], [-6.18, -2.86, 7.92], [-8.25, -3.21, 7.82], [-6.18, -4.53, 9.11], [-6.19, -1.6, 9.49], [-8.25, -2.94, 10.8], [-6.19, -5.84, 10.75], [-8.25, -5.81, 10.75], [-6.18, -1.46, 12.22], [-6.18, -4.37, 12.22], [-8.25, -5.83, 13.68], [-6.18, -2.92, 13.68], [-8.25, -2.92, 13.68], [-6.18, -4.37, 15.13], [-6.18, -1.46, 15.13], [-8.25, -2.92, 16.59], [-6.18, -5.83, 16.59], [-8.25, -5.83, 16.59], [-6.18, -1.46, 18.05], [-6.18, -4.37, 18.05], [-8.25, -5.83, 19.51], [-6.18, -2.92, 19.51], [-8.25, -2.92, 19.51], [-6.18, -4.37, 20.97], [-6.18, -1.46, 20.97], [-8.24, -2.93, 22.34], [-6.18, -5.84, 22.41], [-8.25, -5.84, 22.49], [-6.21, -1.55, 23.75], [-6.19, -4.53, 24.06], [-8.28, -5.91, 25.37], [-6.18, -2.87, 25.25], [-8.23, -3.13, 25.32], [-6.16, -1.35, 26.55], [-2.06, -1.36, 6.67], [-4.12, -5.98, 7.68], [-2.06, -2.86, 7.92], [-4.12, -3.21, 7.82], [-2.06, -4.53, 9.11], [-2.07, -1.6, 9.49], [-4.13, -2.94, 10.8], [-10.31, -5.84, 10.75], [-4.12, -5.81, 10.75], [-2.06, -1.46, 12.22], [-2.06, -4.37, 12.22], [-4.12, -5.83, 13.68], [-2.06, -2.92, 13.68], [-4.12, -2.92, 13.68], [-2.06, -4.37, 15.13], [-2.06, -1.46, 15.13], [-4.12, -2.92, 16.59], [-2.06, -5.83, 16.59], [-4.12, -5.83, 16.59], [-2.06, -1.46, 18.05], [-2.06, -4.37, 18.05], [-4.12, -5.83, 19.51], [-2.06, -2.92, 19.51], [-4.12, -2.92, 19.51], [-2.06, -4.37, 20.97], [-2.06, -1.46, 20.97], [-4.14, -2.92, 22.33], [-10.31, -5.85, 22.39], [-4.12, -5.81, 22.48], [-2.04, -1.48, 23.83], [-2.04, -4.53, 24.02], [-4.1, -5.89, 25.33], [-2.06, -2.91, 25.2], [-4.13, -3.12, 25.23], [-2.06, -1.74, 26.77], [-6.18, -7.19, 6.67], [-4.12, -0.15, 7.68], [-6.18, -8.69, 7.92], [-8.25, -9.04, 7.82], [-6.18, -10.36, 9.11], [-6.19, -7.43, 9.49], [-8.25, -8.77, 10.8], [-2.06, -0.01, 10.75], [-8.25, -11.65, 10.75], [-6.18, -7.29, 12.22], [-6.18, -10.2, 12.22], [-4.12, 0.0, 13.68], [-6.18, -8.75, 13.68], [-8.25, -8.75, 13.68], [-6.18, -10.2, 15.13], [-6.18, -7.29, 15.13], [-8.25, -8.75, 16.59], [-2.06, 0.0, 16.59], [-4.12, 0.0, 16.59], [-6.18, -7.29, 18.05], [-6.18, -10.2, 18.05], [-4.12, 0.0, 19.51], [-6.18, -8.75, 19.51], [-8.25, -8.75, 19.51], [-6.18, -10.2, 20.97], [-6.18, -7.29, 20.97], [-8.23, -8.76, 22.37], [-6.18, -11.65, 22.41], [-8.25, -11.65, 22.5], [-6.14, -7.38, 23.78], [-6.18, -10.32, 24.08], [-4.09, -0.07, 25.39], [-6.18, -8.66, 25.32], [-8.23, -8.9, 25.33], [-6.18, -7.06, 26.58], [-10.31, -7.19, 6.67], [-8.25, -0.15, 7.68], [-10.31, -8.69, 7.92], [-4.12, -9.04, 7.82], [-10.31, -10.36, 9.11], [-10.31, -7.43, 9.49], [-4.13, -8.77, 10.8], [-6.19, -0.01, 10.75], [-4.12, -11.65, 10.75], [-10.31, -7.29, 12.22], [-10.31, -10.2, 12.22], [0.0, 0.0, 13.68], [-10.31, -8.75, 13.68], [-4.12, -8.75, 13.68], [-10.31, -10.2, 15.13], [-10.31, -7.29, 15.13], [-4.12, -8.75, 16.59], [-6.18, 0.0, 16.59], [0.0, 0.0, 16.59], [-10.31, -7.29, 18.05], [-10.31, -10.2, 18.05], [0.0, 0.0, 19.51], [-10.31, -8.75, 19.51], [-4.12, -8.75, 19.51], [-10.31, -10.2, 20.97], [-10.31, -7.29, 20.97], [-4.14, -8.76, 22.35], [-6.19, -0.0, 22.41], [-4.12, -11.64, 22.49], [-10.35, -7.38, 23.79], [-10.31, -10.38, 24.11], [-8.27, -0.13, 25.41], [-10.32, -8.73, 25.28], [-4.14, -9.01, 25.45], [-10.32, -7.3, 26.64], [-8.58, -5.65, 49.33], [-1.72, -3.32, 48.7], [-7.21, -3.32, 46.72], [-8.59, -5.65, 44.85], [-1.73, -3.31, 43.85], [-8.58, -5.65, 41.89], [-1.72, -3.31, 40.89], [-7.22, -3.31, 39.03], [-8.59, -5.65, 37.18], [-1.73, -3.31, 36.18], [-8.58, -5.65, 34.21], [-1.72, -3.29, 33.23], [-7.16, -3.38, 31.29], [-8.66, -5.41, 29.39], [-1.94, -2.77, 28.4], [-4.45, -7.98, 49.33], [-5.84, -5.65, 48.7], [-3.09, -5.65, 46.72], [-4.47, -7.98, 44.85], [-5.86, -5.65, 43.85], [-4.46, -7.98, 41.89], [-5.85, -5.65, 40.89], [-3.1, -5.65, 39.03], [-4.47, -7.98, 37.18], [-5.86, -5.65, 36.18], [-4.46, -7.98, 34.21], [-5.85, -5.66, 33.24], [-3.05, -5.57, 31.31], [-4.43, -8.0, 29.87], [-6.12, -6.32, 28.36], [-8.58, -0.98, 49.33], [-5.84, -10.31, 48.7], [-11.33, -10.31, 46.72], [-8.59, -0.98, 44.85], [-5.86, -10.31, 43.85], [-8.58, -0.98, 41.89], [-5.85, -10.31, 40.89], [-11.34, -10.31, 39.03], [-8.59, -0.98, 37.18], [-5.86, -10.31, 36.18], [-8.58, -0.98, 34.21], [-5.87, -10.32, 33.2], [-11.17, -10.32, 31.36], [-8.54, -0.93, 29.79], [-5.86, -10.28, 29.15], [-8.58, -10.31, 49.33], [-9.97, -7.98, 48.7], [-7.21, -7.98, 46.72], [-8.59, -10.31, 44.85], [-9.98, -7.98, 43.85], [-8.58, -10.31, 41.89], [-9.97, -7.98, 40.89], [-7.22, -7.98, 39.03], [-8.59, -10.31, 37.18], [-9.98, -7.98, 36.18], [-8.58, -10.31, 34.21], [-9.98, -7.96, 33.25], [-7.38, -7.91, 31.29], [-8.68, -10.33, 29.14], [-10.08, -7.75, 28.48], [-4.45, -3.31, 49.33], [-5.84, -0.98, 48.7], [-3.09, -0.98, 46.72], [-4.47, -3.31, 44.85], [-5.86, -0.98, 43.85], [-4.46, -3.31, 41.89], [-5.85, -0.98, 40.89], [-3.1, -0.98, 39.03], [-4.47, -3.31, 37.18], [-5.86, -0.98, 36.18], [-4.46, -3.31, 34.21], [-5.85, -1.0, 33.24], [-3.26, -1.08, 31.23], [-4.58, -3.68, 29.27], [-5.94, -1.28, 28.45]], "relaxed_positions_A": [[-6.18, -1.36, 6.67], [-8.25, -5.98, 7.68], [-6.18, -2.86, 7.92], [-8.25, -3.21, 7.82], [-6.18, -4.53, 9.11], [-6.19, -1.6, 9.49], [-8.25, -2.94, 10.8], [-6.19, -5.84, 10.75], [-8.25, -5.81, 10.75], [-6.18, -1.46, 12.22], [-6.18, -4.37, 12.22], [-8.25, -5.83, 13.68], [-6.18, -2.92, 13.68], [-8.25, -2.92, 13.68], [-6.18, -4.37, 15.13], [-6.18, -1.46, 15.13], [-8.25, -2.92, 16.59], [-6.18, -5.83, 16.59], [-8.25, -5.83, 16.59], [-6.18, -1.46, 18.05], [-6.18, -4.37, 18.05], [-8.25, -5.83, 19.51], [-6.18, -2.92, 19.51], [-8.25, -2.92, 19.51], [-6.18, -4.37, 20.97], [-6.18, -1.46, 20.97], [-8.22, -2.93, 22.38], [-6.18, -5.87, 22.46], [-8.24, -5.83, 22.43], [-6.2, -1.55, 23.74], [-6.19, -4.46, 24.0], [-8.25, -5.92, 25.35], [-6.17, -2.83, 25.27], [-8.22, -3.1, 25.32], [-6.17, -1.27, 26.52], [-2.06, -1.36, 6.67], [-4.12, -5.98, 7.68], [-2.06, -2.86, 7.92], [-4.12, -3.21, 7.82], [-2.06, -4.53, 9.11], [-2.07, -1.6, 9.49], [-4.13, -2.94, 10.8], [-10.31, -5.84, 10.75], [-4.12, -5.81, 10.75], [-2.06, -1.46, 12.22], [-2.06, -4.37, 12.22], [-4.12, -5.83, 13.68], [-2.06, -2.92, 13.68], [-4.12, -2.92, 13.68], [-2.06, -4.37, 15.13], [-2.06, -1.46, 15.13], [-4.12, -2.92, 16.59], [-2.06, -5.83, 16.59], [-4.12, -5.83, 16.59], [-2.06, -1.46, 18.05], [-2.06, -4.37, 18.05], [-4.12, -5.83, 19.51], [-2.06, -2.92, 19.51], [-4.12, -2.92, 19.51], [-2.06, -4.37, 20.97], [-2.06, -1.46, 20.97], [-4.15, -2.93, 22.38], [-10.3, -5.85, 22.39], [-4.12, -5.8, 22.43], [-2.03, -1.51, 23.81], [-2.04, -4.48, 23.98], [-4.11, -5.91, 25.33], [-2.06, -2.9, 25.21], [-4.13, -3.1, 25.23], [-2.08, -1.7, 26.74], [-6.18, -7.19, 6.67], [-4.12, -0.15, 7.68], [-6.18, -8.69, 7.92], [-8.25, -9.04, 7.82], [-6.18, -10.36, 9.11], [-6.19, -7.43, 9.49], [-8.25, -8.77, 10.8], [-2.06, -0.01, 10.75], [-8.25, -11.65, 10.75], [-6.18, -7.29, 12.22], [-6.18, -10.2, 12.22], [-4.12, 0.0, 13.68], [-6.18, -8.75, 13.68], [-8.25, -8.75, 13.68], [-6.18, -10.2, 15.13], [-6.18, -7.29, 15.13], [-8.25, -8.75, 16.59], [-2.06, 0.0, 16.59], [-4.12, 0.0, 16.59], [-6.18, -7.29, 18.05], [-6.18, -10.2, 18.05], [-4.12, 0.0, 19.51], [-6.18, -8.75, 19.51], [-8.25, -8.75, 19.51], [-6.18, -10.2, 20.97], [-6.18, -7.29, 20.97], [-8.17, -8.78, 22.48], [-6.18, -11.65, 22.42], [-8.25, -11.69, 22.43], [-6.15, -7.38, 23.9], [-6.18, -10.32, 23.93], [-4.04, 0.01, 25.38], [-6.17, -8.69, 25.68], [-8.3, -8.83, 25.27], [-6.17, -6.77, 26.62], [-10.31, -7.19, 6.67], [-8.25, -0.15, 7.68], [-10.31, -8.69, 7.92], [-4.12, -9.04, 7.82], [-10.31, -10.36, 9.11], [-10.31, -7.43, 9.49], [-4.13, -8.77, 10.8], [-6.19, -0.01, 10.75], [-4.12, -11.65, 10.75], [-10.31, -7.29, 12.22], [-10.31, -10.2, 12.22], [0.0, 0.0, 13.68], [-10.31, -8.75, 13.68], [-4.12, -8.75, 13.68], [-10.31, -10.2, 15.13], [-10.31, -7.29, 15.13], [-4.12, -8.75, 16.59], [-6.18, 0.0, 16.59], [0.0, 0.0, 16.59], [-10.31, -7.29, 18.05], [-10.31, -10.2, 18.05], [0.0, 0.0, 19.51], [-10.31, -8.75, 19.51], [-4.12, -8.75, 19.51], [-10.31, -10.2, 20.97], [-10.31, -7.29, 20.97], [-4.18, -8.79, 22.48], [-6.18, 0.0, 22.42], [-4.11, -11.67, 22.43], [-10.32, -7.33, 23.76], [-10.28, -10.36, 24.04], [-8.3, -0.03, 25.36], [-10.29, -8.67, 25.26], [-4.03, -8.91, 25.31], [-10.32, -7.22, 26.62], [-8.67, -5.53, 49.32], [-1.81, -3.2, 48.69], [-7.3, -3.2, 46.71], [-8.68, -5.53, 44.85], [-1.82, -3.2, 43.85], [-8.67, -5.53, 41.88], [-1.82, -3.2, 40.88], [-7.31, -3.2, 39.03], [-8.68, -5.53, 37.17], [-1.82, -3.2, 36.17], [-8.67, -5.53, 34.2], [-1.82, -3.17, 33.21], [-7.32, -3.19, 31.29], [-8.8, -5.28, 29.37], [-2.03, -2.68, 28.4], [-4.54, -7.86, 49.32], [-5.94, -5.53, 48.69], [-3.18, -5.53, 46.71], [-4.56, -7.86, 44.85], [-5.95, -5.53, 43.85], [-4.55, -7.86, 41.88], [-5.94, -5.53, 40.88], [-3.19, -5.53, 39.03], [-4.56, -7.86, 37.17], [-5.95, -5.53, 36.17], [-4.55, -7.86, 34.2], [-5.95, -5.54, 33.2], [-3.16, -5.46, 31.33], [-4.58, -7.92, 29.84], [-6.17, -6.02, 28.38], [-8.67, -0.86, 49.32], [-5.94, -10.2, 48.69], [-11.42, -10.2, 46.71], [-8.68, -0.86, 44.85], [-5.95, -10.19, 43.85], [-8.67, -0.86, 41.88], [-5.94, -10.19, 40.88], [-11.43, -10.19, 39.03], [-8.68, -0.86, 37.17], [-5.95, -10.19, 36.17], [-8.67, -0.86, 34.2], [-5.95, -10.19, 33.18], [-11.3, -10.2, 31.4], [-8.72, -0.65, 29.66], [-6.05, -10.0, 28.47], [-8.67, -10.19, 49.32], [-10.06, -7.86, 48.69], [-7.3, -7.86, 46.71], [-8.68, -10.19, 44.85], [-10.07, -7.86, 43.85], [-8.67, -10.19, 41.88], [-10.06, -7.86, 40.88], [-7.31, -7.86, 39.03], [-8.68, -10.19, 37.17], [-10.07, -7.86, 36.17], [-8.67, -10.19, 34.2], [-10.07, -7.84, 33.24], [-7.48, -7.86, 31.27], [-8.83, -10.22, 29.22], [-10.23, -7.65, 28.47], [-4.54, -3.2, 49.32], [-5.94, -0.87, 48.69], [-3.18, -0.87, 46.71], [-4.56, -3.2, 44.85], [-5.95, -0.86, 43.85], [-4.55, -3.2, 41.88], [-5.94, -0.86, 40.88], [-3.19, -0.86, 39.03], [-4.56, -3.2, 37.17], [-5.95, -0.86, 36.17], [-4.55, -3.2, 34.2], [-5.94, -0.88, 33.23], [-3.32, -0.87, 31.24], [-4.7, -3.46, 29.3], [-6.12, -1.09, 28.41]], "largest_force_eV_per_A": 0.073}, "notes_on_the_results": {"warnings": ["BaSnO₃'s bare levels, and so the dipole, are those of its partly filled plane, and may be far from a real surface's. So may the line-up, where the crystals hardly bond.", "The comparison with measurements had no search of the whole zone, and took every spin–orbit shift from r²SCAN, so it doesn't test how the edges of CaMg₂Bi₂ are found here."], "why_null": "Values of valence_offset_eV, conduction_offset_eV, interface_dipole_eV and alignment that aren't known to be sound are left out."}, "run_times": ["structure search with the learned potential PET-MAD and D3 (215 atoms): 421 s on 16 vCPUs (Intel Xeon).", "r²SCAN+rVV10 potentials and edges of a bulk crystal in our DFT code, 2 runs (5 atoms): 5 to 8 s each on 16 vCPUs (AMD EPYC).", "HSE06 band edges of a bulk crystal in our DFT code, 2 runs (5 atoms): 6 to 15 s each on 16 vCPUs (AMD EPYC).", "r²SCAN+rVV10 relaxation of a slab in our DFT code, 3 runs (75 to 215 atoms): 63 to 1,321 s each on 16 vCPUs (AMD EPYC, Intel Xeon).", "r²SCAN+rVV10 single point of a slab in our DFT code, 3 runs (75 to 215 atoms): 91 to 658 s each on 16 vCPUs (AMD EPYC).", "HSE06 band edges of BaSnO₃, at listed points and over the zone, in our DFT code (5 atoms): 7 s on 16 vCPUs (Intel Xeon).", "HSE06 band edges of CaMg₂Bi₂, at listed points and over the zone, in our DFT code (5 atoms): 13 s on 16 vCPUs (AMD EPYC).", "HSE06 band edges of CaMg₂Bi₂ over the zone, without and with spin–orbit coupling, each started from r²SCAN, in our DFT code (5 atoms): 109 s on 16 vCPUs (Intel Xeon)."]}